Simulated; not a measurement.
{"series": "Diffusion of B as an interstitial along interfaces of NiAl (CsCl type)", "what_changes": "the liner or cap", "about": "These values are gathered from the members' own records, and the series may have further members that aren't given here. A pair of members is compared in the methods that have both. The methods disagree on it if two put it in opposite orders, each by more than any stated margin, and it's otherwise too close to tell if one is within that margin. Signs are counted likewise. A percentage is null where the mean size is within the margin. Agreement between methods doesn't show that they're right.", "quantities": [{"quantity": "migration barrier in the easiest direction, in eV", "methods_and_checks": ["r²SCAN forms and saddles in the DFT code, from a learned potential's search, with the other methods as single points on those structures, scaled to their own lattices. They're at 0 K, with one defect in a small periodic cell. Each migration barrier counts from the lowest state in its own cell, so an interface that binds the mover can have a higher one than the crystal and still carry more. A migration barrier leaves out the cost of forming the defect. Antisites weren't sought beside a guest, while one of the host's own defects stands for any small group that was found with that atom less or more. Guests weren't tried inside the liner or cap. This sort missed its lab check, of activation energies along wires' interfaces. Differences between liners or caps were off by 0.39 eV, or 128% of their measured size. Real liners and caps are often amorphous, and ours are crystals."], "members": [{"member": "coincidence interface of NiAl(110) with O-terminated α-quartz SiO2(0001)", "note": "For B as an interstitial, at the interface: its route along [001] passes a form with an atom on another element's site, and such routes weren't sought systematically. For B as an interstitial, at the interface: its lowest form also has Al and O of the clean cell over 0.7 Å from any site, as when the guest pushes an atom aside or takes its place, or the other material flexes. The relaxed hops of its routes don't pass that form, so its barriers assume equilibrium between the forms, and leaving it may take more. The clean interface already has Ni on sites of the crystal's Al (1.3 to 1.6 Å from the plane). Sites here are named by their atoms in the clean cell. So a guest or vacancy in such an atom's place is really on the other sublattice, and its binding includes that antisite's removal, while the other element in its place restores the crystal's order.", "r²SCAN": 1.75, "PBEsol": 1.77, "RPBE": 1.74}, {"member": "coincidence interface of NiAl(110) with Si-terminated 3C-SiC(111)", "r²SCAN": 2.14, "PBEsol": 2.16, "RPBE": 1.81}, {"member": "coincidence interface of NiAl(110) with Ta-terminated WC-type TaN(0001)", "r²SCAN": 1.93, "PBEsol": 1.9, "RPBE": 1.65}], "agreement": {"margin": 0.05, "all methods": {"on_each_member's_sign": {"agree": 3, "disagree": 0}, "on_each_pair's_order": {"agree": 2, "disagree": 1}}, "PBEsol against r²SCAN": {"on_each_member's_sign": {"agree": 3, "disagree": 0}, "on_each_pair's_order": {"agree": 3, "disagree": 0}, "mean_difference": 0.00333, "mean_absolute_difference_as_percent_of_the_mean_size": 1.2, "mean_absolute_difference_in_changes_between_members_as_percent_of_their_mean_size": 12.8}, "RPBE against r²SCAN": {"on_each_member's_sign": {"agree": 3, "disagree": 0}, "on_each_pair's_order": {"agree": 2, "disagree": 1}, "mean_difference": -0.207, "mean_absolute_difference_as_percent_of_the_mean_size": 10.7, "mean_absolute_difference_in_changes_between_members_as_percent_of_their_mean_size": 82.1}}}, {"quantity": "segregation energy of the lowest state, in eV (negative where it's bound)", "methods_and_checks": ["r²SCAN forms and saddles in the DFT code, from a learned potential's search, with the other methods as single points on those structures, scaled to their own lattices. They're at 0 K, with one defect in a small periodic cell. Each migration barrier counts from the lowest state in its own cell, so an interface that binds the mover can have a higher one than the crystal and still carry more. A migration barrier leaves out the cost of forming the defect. Antisites weren't sought beside a guest, while one of the host's own defects stands for any small group that was found with that atom less or more. Guests weren't tried inside the liner or cap. This sort missed its lab check, of activation energies along wires' interfaces. Differences between liners or caps were off by 0.39 eV, or 128% of their measured size. Real liners and caps are often amorphous, and ours are crystals."], "members": [{"member": "coincidence interface of NiAl(110) with O-terminated α-quartz SiO2(0001)", "note": "For B as an interstitial, at the interface: its route along [001] passes a form with an atom on another element's site, and such routes weren't sought systematically. For B as an interstitial, at the interface: its lowest form also has Al and O of the clean cell over 0.7 Å from any site, as when the guest pushes an atom aside or takes its place, or the other material flexes. The relaxed hops of its routes don't pass that form, so its barriers assume equilibrium between the forms, and leaving it may take more. The clean interface already has Ni on sites of the crystal's Al (1.3 to 1.6 Å from the plane). Sites here are named by their atoms in the clean cell. So a guest or vacancy in such an atom's place is really on the other sublattice, and its binding includes that antisite's removal, while the other element in its place restores the crystal's order.", "r²SCAN": -3.45, "PBEsol": -3.22, "RPBE": -3.19}, {"member": "coincidence interface of NiAl(110) with Si-terminated 3C-SiC(111)", "r²SCAN": -2.93, "PBEsol": -2.88, "RPBE": -2.5}, {"member": "coincidence interface of NiAl(110) with Ta-terminated WC-type TaN(0001)", "r²SCAN": -3.33, "PBEsol": -3.26, "RPBE": -3.02}], "agreement": {"margin": 0.05, "all methods": {"on_each_member's_sign": {"agree": 3, "disagree": 0}, "on_each_pair's_order": {"agree": 2, "disagree": 0, "too_close_to_tell": 1}}, "PBEsol against r²SCAN": {"on_each_member's_sign": {"agree": 3, "disagree": 0}, "on_each_pair's_order": {"agree": 2, "disagree": 0, "too_close_to_tell": 1}, "mean_difference": 0.117, "mean_absolute_difference_as_percent_of_the_mean_size": 3.6, "mean_absolute_difference_in_changes_between_members_as_percent_of_their_mean_size": 34.6}, "RPBE against r²SCAN": {"on_each_member's_sign": {"agree": 3, "disagree": 0}, "on_each_pair's_order": {"agree": 3, "disagree": 0}, "mean_difference": 0.333, "mean_absolute_difference_as_percent_of_the_mean_size": 10.3, "mean_absolute_difference_in_changes_between_members_as_percent_of_their_mean_size": 32.7}}}, {"quantity": "migration barrier in the easiest direction less the perfect crystal's, in eV", "methods_and_checks": ["r²SCAN forms and saddles in the DFT code, from a learned potential's search, with the other methods as single points on those structures, scaled to their own lattices. They're at 0 K, with one defect in a small periodic cell. Each migration barrier counts from the lowest state in its own cell, so an interface that binds the mover can have a higher one than the crystal and still carry more. A migration barrier leaves out the cost of forming the defect. Antisites weren't sought beside a guest, while one of the host's own defects stands for any small group that was found with that atom less or more. Guests weren't tried inside the liner or cap. This sort missed its lab check, of activation energies along wires' interfaces. Differences between liners or caps were off by 0.39 eV, or 128% of their measured size. Real liners and caps are often amorphous, and ours are crystals."], "members": [{"member": "coincidence interface of NiAl(110) with O-terminated α-quartz SiO2(0001)", "note": "For B as an interstitial, at the interface: its route along [001] passes a form with an atom on another element's site, and such routes weren't sought systematically. For B as an interstitial, at the interface: its lowest form also has Al and O of the clean cell over 0.7 Å from any site, as when the guest pushes an atom aside or takes its place, or the other material flexes. The relaxed hops of its routes don't pass that form, so its barriers assume equilibrium between the forms, and leaving it may take more. The clean interface already has Ni on sites of the crystal's Al (1.3 to 1.6 Å from the plane). Sites here are named by their atoms in the clean cell. So a guest or vacancy in such an atom's place is really on the other sublattice, and its binding includes that antisite's removal, while the other element in its place restores the crystal's order.", "r²SCAN": 1.49, "PBEsol": 1.61, "RPBE": 1.57}, {"member": "coincidence interface of NiAl(110) with Si-terminated 3C-SiC(111)", "r²SCAN": 1.89, "PBEsol": 2.0, "RPBE": 1.64}, {"member": "coincidence interface of NiAl(110) with Ta-terminated WC-type TaN(0001)", "r²SCAN": 1.67, "PBEsol": 1.74, "RPBE": 1.47}], "agreement": {"margin": 0.05, "all methods": {"on_each_member's_sign": {"agree": 3, "disagree": 0}, "on_each_pair's_order": {"agree": 2, "disagree": 1}}, "PBEsol against r²SCAN": {"on_each_member's_sign": {"agree": 3, "disagree": 0}, "on_each_pair's_order": {"agree": 3, "disagree": 0}, "mean_difference": 0.1, "mean_absolute_difference_as_percent_of_the_mean_size": 5.9, "mean_absolute_difference_in_changes_between_members_as_percent_of_their_mean_size": 12.5}, "RPBE against r²SCAN": {"on_each_member's_sign": {"agree": 3, "disagree": 0}, "on_each_pair's_order": {"agree": 2, "disagree": 1}, "mean_difference": -0.123, "mean_absolute_difference_as_percent_of_the_mean_size": 10.5, "mean_absolute_difference_in_changes_between_members_as_percent_of_their_mean_size": 82.5}}}, {"quantity": "activation energy of that mover's dilute flux in the easiest direction less the perfect crystal's, in eV (with the segregation energy counted)", "methods_and_checks": ["r²SCAN forms and saddles in the DFT code, from a learned potential's search, with the other methods as single points on those structures, scaled to their own lattices. They're at 0 K, with one defect in a small periodic cell. Each migration barrier counts from the lowest state in its own cell, so an interface that binds the mover can have a higher one than the crystal and still carry more. A migration barrier leaves out the cost of forming the defect. Antisites weren't sought beside a guest, while one of the host's own defects stands for any small group that was found with that atom less or more. Guests weren't tried inside the liner or cap. This sort missed its lab check, of activation energies along wires' interfaces. Differences between liners or caps were off by 0.39 eV, or 128% of their measured size. Real liners and caps are often amorphous, and ours are crystals."], "members": [{"member": "coincidence interface of NiAl(110) with O-terminated α-quartz SiO2(0001)", "note": "For B as an interstitial, at the interface: its route along [001] passes a form with an atom on another element's site, and such routes weren't sought systematically. For B as an interstitial, at the interface: its lowest form also has Al and O of the clean cell over 0.7 Å from any site, as when the guest pushes an atom aside or takes its place, or the other material flexes. The relaxed hops of its routes don't pass that form, so its barriers assume equilibrium between the forms, and leaving it may take more. The clean interface already has Ni on sites of the crystal's Al (1.3 to 1.6 Å from the plane). Sites here are named by their atoms in the clean cell. So a guest or vacancy in such an atom's place is really on the other sublattice, and its binding includes that antisite's removal, while the other element in its place restores the crystal's order.", "r²SCAN": -1.96, "PBEsol": -1.61, "RPBE": -1.61}, {"member": "coincidence interface of NiAl(110) with Si-terminated 3C-SiC(111)", "r²SCAN": -1.04, "PBEsol": -0.88, "RPBE": -0.86}, {"member": "coincidence interface of NiAl(110) with Ta-terminated WC-type TaN(0001)", "r²SCAN": -1.66, "PBEsol": -1.53, "RPBE": -1.55}], "agreement": {"margin": 0.05, "all methods": {"on_each_member's_sign": {"agree": 3, "disagree": 0}, "on_each_pair's_order": {"agree": 3, "disagree": 0}}, "PBEsol against r²SCAN": {"on_each_member's_sign": {"agree": 3, "disagree": 0}, "on_each_pair's_order": {"agree": 3, "disagree": 0}, "mean_difference": 0.213, "mean_absolute_difference_as_percent_of_the_mean_size": 13.7, "mean_absolute_difference_in_changes_between_members_as_percent_of_their_mean_size": 23.9}, "RPBE against r²SCAN": {"on_each_member's_sign": {"agree": 3, "disagree": 0}, "on_each_pair's_order": {"agree": 3, "disagree": 0}, "mean_difference": 0.213, "mean_absolute_difference_as_percent_of_the_mean_size": 13.7, "mean_absolute_difference_in_changes_between_members_as_percent_of_their_mean_size": 26.1}}}]}